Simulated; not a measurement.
{"series": "Adsorption of the compounds MCl4 on Si(111), with one CH₃ on each top Si atom, beyond DFT", "what_changes": "the central atom M", "about": "These values are gathered from the members' own records, and the series may have further members that aren't given here. A pair of members is compared in the methods that have both. The methods disagree on it if two put it in opposite orders, each by more than any stated margin, and it's otherwise too close to tell if one is within that margin. Signs are counted likewise. A percentage is null where the mean size is within the margin. Agreement between methods doesn't show that they're right.", "quantities": [{"quantity": "adsorption energy, in eV", "methods_and_checks": ["Plane-wave PAW DFT, with one adsorbate in a periodic slab's cell. A learned potential proposed the poses, r²SCAN+rVV10 relaxed the best, and the other functionals took its lowest structure, which they relaxed again on metals and left as it was elsewhere, so another form may be lower in them. Each value is for the lowest structure found in which the adsorbate stays whole, counted from the clean slab and the free adsorbate, and is negative for binding. A member that reacted in every start, or in effect in its lowest structure, is missing. Reactions weren't searched for and no barrier was calculated, so a member with no remark on a lower product may be only metastable too. Members can also differ in their cell, as each one's coverage shows, and unlike surfaces in their slab's thickness and in how fully they're ended. The methods beyond DFT are single points on r²SCAN+rVV10's structures. The RPA takes the whole slab and PBEsol's orbitals, and rSE adds renormalised single excitations. A CCSD(T)-corrected value is RPA+rSE's on the slab, or failing that r²SCAN+rVV10's, plus CCSD(T)'s difference from it on a capped cluster."], "members": [{"member": "SiCl4", "note": "0.9 per nm²; no bond to the surface; in r²SCAN+rVV10 its class is unchecked against measurements; in CCSD(T) its class is unchecked against measurements", "CCSD(T)-corrected": -0.29, "RPA+rSE": -0.29, "RPA": -0.24, "r²SCAN+rVV10": -0.32, "rev-vdW-DF2": -0.29, "RPBE-D3": -0.3, "HSE06-D3": -0.37, "ωB97M-V": -0.37}, {"member": "HfCl4", "note": "0.9 per nm²; no bond to the surface; in r²SCAN+rVV10 its class is unchecked against measurements; in CCSD(T) its class is unchecked against measurements", "CCSD(T)-corrected": -0.36, "RPA+rSE": -0.36, "RPA": -0.28, "r²SCAN+rVV10": -0.39, "rev-vdW-DF2": -0.33, "RPBE-D3": -0.36, "HSE06-D3": -0.47, "ωB97M-V": -0.44}], "agreement": {"margin": 0.05, "all methods": {"on_each_member's_sign": {"agree": 2, "disagree": 0}, "on_each_pair's_order": {"agree": 0, "disagree": 0, "too_close_to_tell": 1}}, "RPA+rSE against CCSD(T)-corrected": {"on_each_member's_sign": {"agree": 2, "disagree": 0}, "on_each_pair's_order": {"agree": 1, "disagree": 0}, "mean_difference": 0.0, "mean_absolute_difference_as_percent_of_the_mean_size": 0.0, "mean_absolute_difference_in_changes_between_members_as_percent_of_their_mean_size": 0.0}, "RPA against CCSD(T)-corrected": {"on_each_member's_sign": {"agree": 2, "disagree": 0}, "on_each_pair's_order": {"agree": 0, "disagree": 0, "too_close_to_tell": 1}, "mean_difference": 0.065, "mean_absolute_difference_as_percent_of_the_mean_size": 20.0, "mean_absolute_difference_in_changes_between_members_as_percent_of_their_mean_size": 42.9}, "r²SCAN+rVV10 against CCSD(T)-corrected": {"on_each_member's_sign": {"agree": 2, "disagree": 0}, "on_each_pair's_order": {"agree": 1, "disagree": 0}, "mean_difference": -0.03, "mean_absolute_difference_as_percent_of_the_mean_size": 9.2, "mean_absolute_difference_in_changes_between_members_as_percent_of_their_mean_size": 0.0}, "rev-vdW-DF2 against CCSD(T)-corrected": {"on_each_member's_sign": {"agree": 2, "disagree": 0}, "on_each_pair's_order": {"agree": 0, "disagree": 0, "too_close_to_tell": 1}, "mean_difference": 0.015, "mean_absolute_difference_as_percent_of_the_mean_size": 4.6, "mean_absolute_difference_in_changes_between_members_as_percent_of_their_mean_size": 42.9}, "RPBE-D3 against CCSD(T)-corrected": {"on_each_member's_sign": {"agree": 2, "disagree": 0}, "on_each_pair's_order": {"agree": 1, "disagree": 0}, "mean_difference": -0.005, "mean_absolute_difference_as_percent_of_the_mean_size": 1.5, "mean_absolute_difference_in_changes_between_members_as_percent_of_their_mean_size": 14.3}, "HSE06-D3 against CCSD(T)-corrected": {"on_each_member's_sign": {"agree": 2, "disagree": 0}, "on_each_pair's_order": {"agree": 1, "disagree": 0}, "mean_difference": -0.095, "mean_absolute_difference_as_percent_of_the_mean_size": 29.2, "mean_absolute_difference_in_changes_between_members_as_percent_of_their_mean_size": 42.9}, "ωB97M-V against CCSD(T)-corrected": {"on_each_member's_sign": {"agree": 2, "disagree": 0}, "on_each_pair's_order": {"agree": 1, "disagree": 0}, "mean_difference": -0.08, "mean_absolute_difference_as_percent_of_the_mean_size": 24.6, "mean_absolute_difference_in_changes_between_members_as_percent_of_their_mean_size": 0.0}}}]}